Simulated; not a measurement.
{"series": "Core-level shifts of the host's atoms around an interstitial guest in α-Al₂O₃", "what_changes": "the guest and the charge, and with them at times the shape or the kind of site", "about": "These values are gathered from the members' own records, and the series may have further members that aren't given here. A pair of members is compared in the methods that have both. The methods disagree on it if two put it in opposite orders, each by more than any stated margin, and it's otherwise too close to tell if one is within that margin. Signs are counted likewise. A percentage is null where the mean size is within the margin. Agreement between methods doesn't show that they're right.", "quantities": [{"quantity": "the O 1s shift of any O that is bonded to H, or else of the defect's own O, or else of the one whose bonds it changes most, or if our count of bonds finds none, of the one within 5.5 Å that has the largest initial-state shift, against its own site in the perfect crystal (or, if it's on none, the mean of the sites), in eV", "methods_and_checks": ["Each is a ΔSCF shift in VASP, with a whole core hole, on r²SCAN's structure in a cell of 190 sites, and is positive for a higher binding energy. A small v is a vacancy. This method missed its lab check: r²SCAN's shifts of hosts' atoms were a mean 56% off those measured for the same bonds at surfaces, at interfaces and in films, mostly too large at charged defects and too small at neutral ones, and its shifts of guests were 89% off. That of Si–H in silicon had the wrong sign, and no metal's line was checked."], "members": [{"member": "Ag_i(+1)", "note": "The O is on or near a site of its own, 2.2 Å from the nearest part of the defect, and has 4 Al at 1.89 to 2.12 Å and 1 Ag at 2.18 Å. In the search for starts, the same atoms had a lower state as another defect, so this one is metastable.", "r²SCAN": 0.14, "HSE06": 0.17, "PBEsol": 0.15}, {"member": "Au_i(+1)", "note": "The O is on or near a site of its own, 2.0 Å from the nearest part of the defect, and has 3 Al at 1.77 to 1.87 Å, 1 Au at 2.03 Å and 1 O at 2.29 Å. Another O's initial-state shift in r²SCAN is the other way, +1.41 eV against this one's -0.12.", "r²SCAN": -0.43, "HSE06": -0.4, "PBEsol": -0.33}, {"member": "C_i(+2)", "note": "The O is on or near a site of its own, 1.5 Å from the nearest part of the defect, and has 1 C at 1.51 Å and 3 Al at 1.96 to 2.05 Å. In the search for starts, the same atoms had a lower state as another defect, so this one is metastable.", "r²SCAN": 2.58, "HSE06": 2.62, "PBEsol": 2.53}, {"member": "C_i(+4)", "note": "The O is on or near a site of its own, 1.4 Å from the nearest part of the defect, and has 1 C at 1.43 Å and 3 Al at 1.93 to 2.16 Å. In the search for starts, the same atoms had a lower state as another defect, so this one is metastable.", "r²SCAN": 3.68, "HSE06": 3.72, "PBEsol": 3.56}, {"member": "C_i(0)", "note": "The O is on or near a site of its own, 1.3 Å from the nearest part of the defect, and has 1 C at 1.31 Å and 2 Al at 1.78 to 2.20 Å.", "r²SCAN": 0.6, "HSE06": 0.73, "PBEsol": 0.6}, {"member": "Co_i(+3)", "note": "The O is on or near a site of its own, 1.9 Å from the nearest part of the defect, and has 1 Co at 1.88 Å and 4 Al at 1.90 to 2.15 Å.", "r²SCAN": 1.9, "HSE06": 1.97, "PBEsol": 1.85}, {"member": "Co_i(-1)", "note": "The O is on or near a site of its own, 1.9 Å from the nearest part of the defect, and has 3 Al at 1.84 to 1.90 Å and 1 Co at 1.85 Å.", "r²SCAN": -1.16, "HSE06": -1.15, "PBEsol": -1.04}, {"member": "Cu_i(+1)", "note": "The O is on or near a site of its own, 2.1 Å from the nearest part of the defect, and has 4 Al at 1.88 to 2.05 Å and 1 Cu at 2.06 Å.", "r²SCAN": 0.41, "HSE06": 0.43, "PBEsol": 0.41}, {"member": "Fe_i(+2)", "note": "The O is on or near a site of its own, 2.0 Å from the nearest part of the defect, and has 4 Al at 1.89 to 2.06 Å and 1 Fe at 1.95 Å. In the search for starts, another spin was too close to this closed shell to tell which is lower.", "r²SCAN": 1.28, "HSE06": 1.32, "PBEsol": 1.26}, {"member": "H_i(+1)", "note": "The O is on or near a site of its own, 1.0 Å from the nearest part of the defect, and has 1 H at 1.00 Å and 4 Al at 1.93 to 2.19 Å.", "r²SCAN": 2.54, "HSE06": 2.54, "PBEsol": 2.37}, {"member": "H_i(-1)", "note": "The O is on or near a site of its own, 3.5 Å from the nearest part of the defect, and has 4 Al at 1.84 to 2.16 Å. It was chosen for its initial-state shift.", "r²SCAN": -0.6, "HSE06": -0.6, "PBEsol": -0.59}, {"member": "Ir_i(+1)", "note": "The O is on or near a site of its own, 2.0 Å from the nearest part of the defect, and has 4 Al at 1.85 to 2.40 Å and 1 Ir at 2.01 Å.", "r²SCAN": 0.61, "HSE06": 0.66, "PBEsol": 0.66}, {"member": "Ir_i(+3)", "note": "The O is on or near a site of its own, 2.0 Å from the nearest part of the defect, and has 3 Al at 1.85 to 2.10 Å and 1 Ir at 1.98 Å. The added Ir has taken a site of Al, and the atom between the sites is the Al that it ousted. In the search for starts, the same atoms had a lower state as another defect, so this one is metastable.", "r²SCAN": 1.45, "HSE06": 1.49, "PBEsol": 1.46}, {"member": "Ir_i(-1)", "note": "The O is part of the defect itself, on no site of O's own or sharing one, and has 3 Al at 1.82 to 2.01 Å, 1 Ir at 1.99 Å and 2 O at 2.17 to 2.32 Å.", "r²SCAN": -1.6, "HSE06": -1.55, "PBEsol": -1.44}, {"member": "Mo_i(0)", "note": "The O is on or near a site of its own, 2.2 Å from the nearest part of the defect, and has 4 Al at 1.85 to 2.16 Å and 1 Mo at 2.19 Å.", "r²SCAN": -0.36, "HSE06": -0.32, "PBEsol": -0.29}, {"member": "N_i(+3)", "note": "The O is on or near a site of its own, 1.4 Å from the nearest part of the defect, and has 1 N at 1.43 Å and 2 Al at 1.94 to 1.97 Å. In the search for starts, the same atoms had a lower state as another defect, so this one is metastable.", "r²SCAN": 4.0, "HSE06": 4.14, "PBEsol": 3.84}, {"member": "N_i(-1)", "note": "The O is on or near a site of its own, 1.5 Å from the nearest part of the defect, and has 1 N at 1.50 Å and 2 Al at 1.81 to 1.88 Å.", "r²SCAN": -0.81, "HSE06": -0.75, "PBEsol": -0.67}, {"member": "Ni_i(0)", "note": "The O is on or near a site of its own, 1.8 Å from the nearest part of the defect, and has 1 Ni at 1.84 Å and 3 Al at 1.84 to 1.91 Å.", "r²SCAN": -0.38, "HSE06": -0.37, "PBEsol": -0.3}, {"member": "Pt_i(+4)", "note": "The O is on or near a site of its own, 2.0 Å from the nearest part of the defect, and has 4 Al at 1.92 to 2.15 Å and 1 Pt at 1.98 Å. In the search for starts, the same atoms had a lower state as another defect, so this one is metastable.", "r²SCAN": 2.76, "HSE06": 2.85, "PBEsol": 2.71}, {"member": "Pt_i(0)", "note": "The O is on or near a site of its own, 1.9 Å from the nearest part of the defect, and has 2 Al at 1.74 to 1.84 Å and 1 Pt at 1.91 Å. Another O's initial-state shift in r²SCAN is the other way, +0.55 eV against this one's -0.29.", "r²SCAN": -0.79, "HSE06": -0.74, "PBEsol": -0.68}, {"member": "Rh_i(+3)", "note": "The O is on or near a site of its own, 1.9 Å from the nearest part of the defect, and has 3 Al at 1.86 to 2.08 Å and 1 Rh at 1.95 Å. The added Rh has taken a site of Al, and the atom between the sites is the Al that it ousted.", "r²SCAN": 1.36, "HSE06": 1.41, "PBEsol": 1.36}, {"member": "Rh_i(-1)", "note": "The O is part of the defect itself, on no site of O's own or sharing one, and has 4 Al at 1.85 to 2.33 Å, 1 Rh at 2.00 Å and 2 O at 2.17 to 2.34 Å.", "r²SCAN": -1.64, "HSE06": -1.58, "PBEsol": -1.49}, {"member": "Ru_i(+2)", "note": "The O is on or near a site of its own, 2.0 Å from the nearest part of the defect, and has 4 Al at 1.89 to 2.07 Å and 1 Ru at 2.05 Å.", "r²SCAN": 1.22, "HSE06": 1.28, "PBEsol": 1.23}, {"member": "Ru_i(-2)", "note": "The O is part of the defect itself, on no site of O's own or sharing one, and has 4 Al at 1.80 to 2.33 Å, 1 Ru at 2.03 Å and 2 O at 2.20 to 2.28 Å.", "r²SCAN": -2.47, "HSE06": -2.42, "PBEsol": -2.27}, {"member": "Ta_i(+3)", "note": "The O is on or near a site of its own, 1.9 Å from the nearest part of the defect, and has 2 Al at 1.80 to 1.82 Å and 1 Ta at 1.90 Å.", "r²SCAN": 0.91, "HSE06": 0.92, "PBEsol": 0.91}, {"member": "W_i(0)", "note": "The O is on or near a site of its own, 2.2 Å from the nearest part of the defect, and has 4 Al at 1.85 to 2.21 Å and 1 W at 2.20 Å.", "r²SCAN": -0.37, "HSE06": -0.33, "PBEsol": -0.29}], "agreement": {"margin": 0.1, "all methods": {"on_each_member's_sign": {"agree": 26, "disagree": 0}, "on_each_pair's_order": {"agree": 310, "disagree": 0, "too_close_to_tell": 15}}, "HSE06 against r²SCAN": {"on_each_member's_sign": {"agree": 26, "disagree": 0}, "on_each_pair's_order": {"agree": 312, "disagree": 0, "too_close_to_tell": 13}, "mean_difference": 0.0465, "mean_absolute_difference_as_percent_of_the_mean_size": 3.4, "mean_absolute_difference_in_changes_between_members_as_percent_of_their_mean_size": 1.9}, "PBEsol against r²SCAN": {"on_each_member's_sign": {"agree": 26, "disagree": 0}, "on_each_pair's_order": {"agree": 310, "disagree": 0, "too_close_to_tell": 15}, "mean_difference": 0.0262, "mean_absolute_difference_as_percent_of_the_mean_size": 5.3, "mean_absolute_difference_in_changes_between_members_as_percent_of_their_mean_size": 5.6}}}, {"quantity": "the Al 2p shift of the defect's own Al, or else of the one whose bonds it changes most, or if our count of bonds finds none, of the one within 5.5 Å that has the largest initial-state shift, against its own site in the perfect crystal (or, if it's on none, the mean of the sites), in eV", "methods_and_checks": ["Each is a ΔSCF shift in VASP, with a whole core hole, on r²SCAN's structure in a cell of 190 sites, and is positive for a higher binding energy. A small v is a vacancy. This method missed its lab check: r²SCAN's shifts of hosts' atoms were a mean 56% off those measured for the same bonds at surfaces, at interfaces and in films, mostly too large at charged defects and too small at neutral ones, and its shifts of guests were 89% off. That of Si–H in silicon had the wrong sign, and no metal's line was checked. In our tests on a few gas molecules, the frozen core of this PAW file for Al put two Al 2p shifts a mean 0.15 eV (12%) off all-electron ΔSCF's in PySCF."], "members": [{"member": "Ag_i(+1)", "note": "The Al is on or near a site of its own, 2.3 Å from the nearest part of the defect, and has 6 O at 1.82 to 2.08 Å and 1 Ag at 2.25 Å. In the search for starts, the same atoms had a lower state as another defect, so this one is metastable.", "r²SCAN": 0.63, "HSE06": 0.69, "PBEsol": 0.59}, {"member": "Au_i(+1)", "note": "The Al is part of the defect itself, on no site of Al's own or sharing one, and has 6 O at 1.80 to 1.94 Å and 2 Al at 2.31 to 2.32 Å.", "r²SCAN": 0.69, "HSE06": 0.67, "PBEsol": 0.65}, {"member": "C_i(+2)", "note": "The Al is on or near a site of its own, 2.0 Å from the nearest part of the defect, and has 5 O at 1.84 to 2.04 Å and 1 C at 1.98 Å. In the search for starts, the same atoms had a lower state as another defect, so this one is metastable.", "r²SCAN": 0.34, "HSE06": 0.34, "PBEsol": 0.31}, {"member": "C_i(+4)", "note": "The Al is on or near a site of its own, 2.2 Å from the nearest part of the defect, and has 5 O at 1.70 to 2.01 Å and 1 C at 2.18 Å. In the search for starts, the same atoms had a lower state as another defect, so this one is metastable.", "r²SCAN": 2.27, "HSE06": 2.27, "PBEsol": 2.2}, {"member": "C_i(0)", "note": "The Al is on or near a site of its own, 1.9 Å from the nearest part of the defect, and has 5 O at 1.84 to 2.08 Å and 1 C at 1.91 Å.", "r²SCAN": -0.98, "HSE06": -0.93, "PBEsol": -0.96}, {"member": "Co_i(+3)", "note": "The Al is on or near a site of its own, 2.3 Å from the nearest part of the defect, and has 6 O at 1.81 to 1.97 Å and 1 Co at 2.26 Å.", "r²SCAN": 1.34, "HSE06": 1.37, "PBEsol": 1.26}, {"member": "Co_i(-1)", "note": "The Al is on or near a site of its own, 2.1 Å from the nearest part of the defect, and has 4 O at 1.77 to 2.02 Å and 1 Co at 2.07 Å.", "r²SCAN": -1.97, "HSE06": -2.0, "PBEsol": -1.72}, {"member": "Cu_i(+1)", "note": "The Al is on or near a site of its own, 2.2 Å from the nearest part of the defect, and has 6 O at 1.85 to 2.00 Å and 1 Cu at 2.18 Å.", "r²SCAN": 0.45, "HSE06": 0.5, "PBEsol": 0.43}, {"member": "Fe_i(+2)", "note": "The Al is on or near a site of its own, 2.2 Å from the nearest part of the defect, and has 6 O at 1.83 to 1.98 Å and 1 Fe at 2.22 Å. In the search for starts, another spin was too close to this closed shell to tell which is lower.", "r²SCAN": 0.83, "HSE06": 0.89, "PBEsol": 0.75}, {"member": "H_i(+1)", "note": "The Al is on or near a site of its own, 2.0 Å from the nearest part of the defect, and has 6 O at 1.77 to 2.18 Å. It was chosen for its initial-state shift.", "r²SCAN": 0.71, "HSE06": 0.71, "PBEsol": 0.69}, {"member": "H_i(-1)", "note": "The Al is on or near a site of its own, 1.6 Å from the nearest part of the defect, and has 1 H at 1.65 Å and 6 O at 1.87 to 2.16 Å.", "r²SCAN": -0.56, "HSE06": -0.51, "PBEsol": -0.57}, {"member": "Ir_i(+1)", "note": "The Al is on or near a site of its own, 2.2 Å from the nearest part of the defect, and has 4 O at 1.76 to 1.97 Å and 1 Ir at 2.20 Å.", "r²SCAN": -0.48, "HSE06": -0.43, "PBEsol": -0.45}, {"member": "Ir_i(+3)", "note": "The Al is part of the defect itself, on no site of Al's own or sharing one, and has 6 O at 1.85 to 1.94 Å, 1 Ir at 2.26 Å and 1 Al at 2.29 Å. The added Ir has taken a site of Al, and the atom between the sites is the Al that it ousted. In the search for starts, the same atoms had a lower state as another defect, so this one is metastable.", "r²SCAN": 1.55, "HSE06": 1.59, "PBEsol": 1.46}, {"member": "Ir_i(-1)", "note": "The Al is on or near a site of its own, 2.2 Å from the nearest part of the defect, and has 5 O at 1.75 to 2.25 Å and 1 Ir at 2.20 Å.", "r²SCAN": -1.39, "HSE06": -1.36, "PBEsol": -1.29}, {"member": "Mo_i(0)", "note": "The Al is on or near a site of its own, 2.2 Å from the nearest part of the defect, and has 6 O at 1.83 to 2.17 Å and 1 Mo at 2.22 Å. A list of an atom's neighbours stops at twelve or fourteen, and may skip mere contacts, so more atoms can lie within its range of lengths.", "r²SCAN": -1.01, "HSE06": -0.94, "PBEsol": -0.95}, {"member": "N_i(+3)", "note": "The Al is on or near a site of its own, 2.2 Å from the nearest part of the defect, and has 6 O at 1.82 to 2.17 Å and 1 N at 2.19 Å. In the search for starts, the same atoms had a lower state as another defect, so this one is metastable.", "r²SCAN": 1.55, "HSE06": 1.55, "PBEsol": 1.48}, {"member": "N_i(-1)", "note": "The Al is on or near a site of its own, 1.9 Å from the nearest part of the defect, and has 5 O at 1.86 to 2.04 Å and 1 N at 1.89 Å.", "r²SCAN": -0.92, "HSE06": -0.91, "PBEsol": -0.9}, {"member": "Ni_i(0)", "note": "The Al is on or near a site of its own, 2.2 Å from the nearest part of the defect, and has 5 O at 1.77 to 2.05 Å and 1 Ni at 2.15 Å.", "r²SCAN": -0.58, "HSE06": -0.52, "PBEsol": -0.48}, {"member": "Pt_i(+4)", "note": "The Al is on or near a site of its own, 2.4 Å from the nearest part of the defect, and has 6 O at 1.77 to 2.07 Å. In the search for starts, the same atoms had a lower state as another defect, so this one is metastable.", "r²SCAN": 2.0, "HSE06": 2.04, "PBEsol": 1.92}, {"member": "Pt_i(0)", "note": "The Al is on or near a site of its own, 2.2 Å from the nearest part of the defect, and has 3 O at 1.73 to 1.83 Å and 1 Pt at 2.20 Å. Another Al's initial-state shift in r²SCAN is the other way, +0.41 eV against this one's -0.26.", "r²SCAN": -0.61, "HSE06": -0.56, "PBEsol": -0.52}, {"member": "Rh_i(+3)", "note": "The Al is part of the defect itself, on no site of Al's own or sharing one, and has 6 O at 1.86 to 1.91 Å, 1 Rh at 2.25 Å and 1 Al at 2.30 Å. The added Rh has taken a site of Al, and the atom between the sites is the Al that it ousted.", "r²SCAN": 1.54, "HSE06": 1.58, "PBEsol": 1.45}, {"member": "Rh_i(-1)", "note": "The Al is on or near a site of its own, 2.1 Å from the nearest part of the defect, and has 5 O at 1.77 to 2.13 Å and 1 Rh at 2.20 Å.", "r²SCAN": -1.33, "HSE06": -1.29, "PBEsol": -1.23}, {"member": "Ru_i(+2)", "note": "The Al is on or near a site of its own, 2.3 Å from the nearest part of the defect, and has 6 O at 1.81 to 2.07 Å and 1 Ru at 2.27 Å.", "r²SCAN": 0.85, "HSE06": 0.91, "PBEsol": 0.79}, {"member": "Ru_i(-2)", "note": "The Al is on or near a site of its own, 2.2 Å from the nearest part of the defect, and has 4 O at 1.78 to 2.32 Å and 1 Ru at 2.18 Å.", "r²SCAN": -2.5, "HSE06": -2.47, "PBEsol": -2.31}, {"member": "Ta_i(+3)", "note": "The Al is on or near a site of its own, 2.5 Å from the nearest part of the defect, and has 3 O at 1.76 Å. With the hole the far atoms feel only part of the charge that they do of a hole in the perfect crystal (74% in PBEsol). So some charge may have fallen towards that hole, or another final state may lie close by, and this shift is less sure.", "r²SCAN": -0.47, "HSE06": -0.39, "PBEsol": -0.39}, {"member": "W_i(0)", "note": "The Al is on or near a site of its own, 2.2 Å from the nearest part of the defect, and has 6 O at 1.82 to 2.21 Å and 1 W at 2.24 Å. A list of an atom's neighbours stops at twelve or fourteen, and may skip mere contacts, so more atoms can lie within its range of lengths.", "r²SCAN": -1.17, "HSE06": -1.11, "PBEsol": -1.09}], "agreement": {"margin": 0.1, "all methods": {"on_each_member's_sign": {"agree": 26, "disagree": 0}, "on_each_pair's_order": {"agree": 302, "disagree": 0, "too_close_to_tell": 23}}, "HSE06 against r²SCAN": {"on_each_member's_sign": {"agree": 26, "disagree": 0}, "on_each_pair's_order": {"agree": 307, "disagree": 0, "too_close_to_tell": 18}, "mean_difference": 0.035, "mean_absolute_difference_as_percent_of_the_mean_size": 3.5, "mean_absolute_difference_in_changes_between_members_as_percent_of_their_mean_size": 2.2}, "PBEsol against r²SCAN": {"on_each_member's_sign": {"agree": 26, "disagree": 0}, "on_each_pair's_order": {"agree": 302, "disagree": 0, "too_close_to_tell": 23}, "mean_difference": 0.0131, "mean_absolute_difference_as_percent_of_the_mean_size": 6.6, "mean_absolute_difference_in_changes_between_members_as_percent_of_their_mean_size": 6.8}}}]}